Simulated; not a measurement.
{"series": "Adsorption of CHx on Ru(0001), with a quarter layer of O in hcp hollows (2×2)", "what_changes": "the number of H", "about": "These values are gathered from the members' own records, and the series may have further members that aren't given here. A pair of members is compared in the methods that have both. The methods disagree on it if two put it in opposite orders, each by more than any stated margin, and it's otherwise too close to tell if one is within that margin. Signs are counted likewise. A percentage is null where the mean size is within the margin. Agreement between methods doesn't show that they're right.", "quantities": [{"quantity": "adsorption energy, in eV", "methods_and_checks": ["Plane-wave PAW DFT, with one adsorbate in a periodic slab's cell. A learned potential proposed the poses, r²SCAN+rVV10 relaxed the best, and the other functionals took its lowest structure, which they relaxed again on metals and left as it was elsewhere, so another form may be lower in them. Each value is for the lowest structure found in which the adsorbate stays whole, counted from the clean slab and the free adsorbate, and is negative for binding. A member that reacted in every start, or in effect in its lowest structure, is missing. Reactions weren't searched for and no barrier was calculated, so a member with no remark on a lower product may be only metastable too. Members can also differ in their cell, as each one's coverage shows, and unlike surfaces in their slab's thickness and in how fully they're ended."], "members": [{"member": "CH2", "note": "1.0 per nm²; C bonded to the surface's Ru at 2.04 Å; its class is unchecked against measurements", "r²SCAN+rVV10": -4.27, "rev-vdW-DF2": -4.44, "vdW-DF2": -3.5, "RPBE": -3.76}, {"member": "CH3", "note": "1.0 per nm²; C bonded to the surface's Ru at 2.29 Å; its class is unchecked against measurements", "r²SCAN+rVV10": -2.02, "rev-vdW-DF2": -2.07, "vdW-DF2": -1.31, "RPBE": -1.35}, {"member": "CH4", "note": "1.0 per nm²; H partly bonded to the surface's Ru at 2.08 Å; its class is unchecked against measurements", "r²SCAN+rVV10": -0.37, "rev-vdW-DF2": -0.26, "vdW-DF2": -0.19}], "agreement": {"margin": 0.05, "all methods": {"on_each_member's_sign": {"agree": 3, "disagree": 0}, "on_each_pair's_order": {"agree": 3, "disagree": 0}}, "rev-vdW-DF2 against r²SCAN+rVV10": {"on_each_member's_sign": {"agree": 3, "disagree": 0}, "on_each_pair's_order": {"agree": 3, "disagree": 0}, "mean_difference": -0.0367, "mean_absolute_difference_as_percent_of_the_mean_size": 5.0, "mean_absolute_difference_in_changes_between_members_as_percent_of_their_mean_size": 7.2}, "vdW-DF2 against r²SCAN+rVV10": {"on_each_member's_sign": {"agree": 3, "disagree": 0}, "on_each_pair's_order": {"agree": 3, "disagree": 0}, "mean_difference": 0.553, "mean_absolute_difference_as_percent_of_the_mean_size": 24.9, "mean_absolute_difference_in_changes_between_members_as_percent_of_their_mean_size": 15.1}, "RPBE against r²SCAN+rVV10": {"on_each_member's_sign": {"agree": 2, "disagree": 0}, "on_each_pair's_order": {"agree": 1, "disagree": 0}, "mean_difference": 0.59, "mean_absolute_difference_as_percent_of_the_mean_size": 18.8, "mean_absolute_difference_in_changes_between_members_as_percent_of_their_mean_size": 7.1}}}]}